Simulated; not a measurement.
{"formula": "GdHgSbO", "space_group": "P4/nmm", "property": "relaxed structure and formation energy", "method": {"name": "r²SCAN", "program": "our DFT code", "known_error": "On compounds other than oxides and halides in our tests, it missed measured formation enthalpies by 0.06 eV per atom and volumes by 1.6% on average. Its competing phases and elements may have used any of our builds. Put on one zero, their energies agreed within 0.13 meV per atom in nine of ten, but about one magnetic run in fifty ended in another state."}, "notes": ["The values with spin–orbit coupling rest on a further run, with no atom moved and the spins started along c. All the others leave it out. In our tests on six compounds, our DFT code and VASP differed by 0.01 eV per atom on average in the coupling's effect on the formation energy.", "The hull is built from a list of measured and predicted phases of these elements, in the same method. Most of those were relaxed by a learned potential and then loosely by DFT, which in a few left the potential's cell as it was.", "The states at the Fermi level are averaged over about 0.1 eV.", "Our list of phases has no other structure of this formula, so none was compared.", "r²SCAN can choose the wrong magnetic order in a metal."], "caution": "Some of these results are doubtful; see the notes after them.", "values": {"formation_energy_eV_per_atom": -1.627, "energy_above_hull_meV_per_atom": 181, "cohesive_energy_eV_per_atom": 4.09, "band_gap_eV": 0.0, "states_at_fermi_level_per_eV_per_atom": 0.18, "unenhanced_sommerfeld_coefficient_mJ_per_K2_per_mol_of_atoms": 0.42, "density_g_per_cm3": 9.42, "volume_Å3_per_atom": 21.84, "magnetic_order": "antiferromagnetic", "kind_of_order_is_decided_in_this_method": true, "net_moment_μB_per_formula_unit": 0.0, "formation_energy_with_spin_orbit_eV_per_atom": -1.644, "band_gap_with_spin_orbit_eV": 0.0, "states_at_fermi_level_with_spin_orbit_per_eV_per_atom": 0.17, "dimensions_of_bonding": 3, "is_polar": false, "nearest_neighbours_Å": {"Gd–O": 2.34, "Hg–Sb": 2.94}, "neighbours": {"Gd": "4 O at 2.34 Å, 4 Sb at 3.51 Å and 4 Gd at 3.61 Å [1 more Sb at 3.89 Å]", "Hg": "4 Sb at 2.94 Å and 4 Hg at 2.98 Å", "Sb": "4 Hg at 2.94 Å and 4 Gd at 3.51 Å [1 more Gd at 3.89 Å]", "O": "4 Gd at 2.34 Å"}, "lowest_mixture_of_other_formulas": [{"formula": "Gd2SbO2", "space_group": "I4/mmm", "share_of_atoms": 0.625, "formation_energy_eV_per_atom": -2.894, "structure_is_by_analogy": true}, {"formula": "Hg", "share_of_atoms": 0.25}, {"formula": "Sb", "share_of_atoms": 0.125}], "energy_above_that_mixture_meV_per_atom": 181}, "structure": {"origin_choice": 2, "cell": {"a": 4.21, "c": 9.859}, "sites": [["Gd", "2c", 0.25, 0.25, 0.3968], ["Hg", "2a", 0.75, 0.25, 0], ["Sb", "2c", 0.25, 0.25, 0.7912], ["O", "2b", 0.75, 0.25, 0.5]], "relaxed_in": "r²SCAN", "before_relaxation": {"source": "a guess, made by putting other elements into a structure that a learned potential had relaxed, and scaling its cell", "space_group": "P4/nmm", "origin_choice": 2, "cell": {"a": 4.252, "c": 9.916}, "sites": [["Gd", "2c", 0.25, 0.25, 0.3885], ["Hg", "2a", 0.75, 0.25, 0], ["Sb", "2c", 0.25, 0.25, 0.8125], ["O", "2b", 0.75, 0.25, 0.5]]}}, "notes_on_the_results": {"notes": ["DFT reaches this structure both by itself and after a learned potential has taken the relaxation's first steps. No distortion of lower symmetry was looked for, except any that an order of spins or orbitals brings, so the crystal may be unstable against one.", "Through its 4 O, Gd shares edges with 4 Gd, and corners with 4 Gd (Gd–O–Gd 128°). That count leaves out Hg and Sb.", "The formation energy is relative to ferromagnetic hcp Gd, solid Hg, rhombohedral Sb and O₂ molecules.", "It has no gap, as the valence and conduction bands overlap, by at least 0.21 eV.", "With spin–orbit coupling it has no gap, as the valence and conduction bands overlap by at least 0.38 eV. Without it there is none, as they overlap by at least 0.21 eV. The two overlaps come from different k-points, so a change in them needn't all be the coupling's.", "Its bands, in r²SCAN, touch or overlap only slightly, and that functional can close a real gap."]}, "run_times": {"relaxation_and_ground_state": ["The learned potential PET-OMat, first guess at the structure, which DFT may not use (8 atoms): 9 s on 4 vCPUs (AMD EPYC).", "Our DFT code, r²SCAN single point, 10 runs (spin-polarised): from 11 s (8 atoms, 64 k-points) to 44 s (8 atoms, 576 k-points) on 4 vCPUs (Intel Xeon), summing to 4.2 min.", "Our DFT code, r²SCAN single point, 4 runs (spin-polarised): from 10 s (16 atoms, 108 k-points, light settings) to 45 s (32 atoms, 64 k-points, light settings) on 16 vCPUs (Intel Xeon), summing to 87 s.", "Our DFT code, r²SCAN relaxation, 2 runs (spin-polarised): 18 s (8 atoms, 256 k-points, 6 steps) and 56 s (16 atoms, 288 k-points, 5 steps) on 16 vCPUs (Intel Xeon).", "Our DFT code, r²SCAN relaxation (8 atoms, 100 k-points, spin-polarised, 6 steps): 27 s on 4 vCPUs (Intel Xeon).", "Our DFT code, r²SCAN single point with band energies, 3 runs (16 atoms, 288 k-points, spin-polarised): from 19 s (bands at 13 k-points) to 82 s (bands at 242 k-points) on 16 vCPUs (Intel Xeon), summing to 2.5 min.", "Our DFT code, r²SCAN single point with density of states (16 atoms, 50 k-points, 400-point k-mesh for the density of states, spin-polarised): 27 s on 16 vCPUs (Intel Xeon).", "Our DFT code, r²SCAN+SOC single point with density of states (16 atoms, 50 k-points, 400-point k-mesh for the density of states): 71 s on 16 vCPUs (Intel Xeon).", "Our DFT code, r²SCAN+SOC single point with band energies (16 atoms, 50 k-points, bands at 11 k-points): 68 s on 16 vCPUs (Intel Xeon).", "Together these used 2.4 vCPU-hours."]}}